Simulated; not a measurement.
{"formula": "Mn7Al12", "space_group": "P-1", "property": "orbital make-up of the electronic states", "method": {"name": "r²SCAN, with Löwdin's projections of the states", "program": "our DFT code", "known_error": "In our tests on 61 crystals, our DFT code and VASP agreed within 0.05 eV on a centre and 1 point on a share nine times in ten, but another choice of orbitals often changes a share by 10 to 60% of itself, and typically moves a centre by 0.1 eV, or by 0.3 for an early metal's d and 0.7 for a metal's p."}, "notes": ["Our DFT code projects the states on free atoms' orbitals, made orthogonal by Löwdin's method, and our own script averages over energy, so counts and shares are approximate.", "A shell's centre is the mean energy of the middle 80% of its filled states, over all its element's atoms, and its marks are the means around their 10% and 90% points. Its count includes its share of the bonds, so a formally empty shell has one too.", "Energies are from the Fermi level, and states are counted down to −12 eV, or −17 for Al 3p. A shell may have gaps between its marks, so its centre is a mean and needn't be a level. Weight in a distant band can pull a mark far out, and the centre too.", "Densities of states are of both spins, and are converged to about 5%, except beside narrow peaks and in dips. Those at the Fermi level are averaged over about 0.1 eV, so beside a steep edge they take in its tail.", "The rest of the states lies in shells that aren't named, such as most elements' outer s, or in no orbital, as between the atoms. Most metals' empty p shells aren't projected on, so their neighbours' counts and shares take in part of that weight.", "The remaining notes are on the crystal's structure and ground state.", "A non-collinear magnetic order, of which none was calculated, may be lower.", "r²SCAN can give a metal moments that are too large, or that the real one lacks, and can choose the wrong order.", "r²SCAN's large moments on Mn made several metals' volumes over 5% too large in our tests."], "values": {"filled_shells": {"Mn 3d": {"electrons_per_atom": 5.9, "centre_eV": -2.17, "lower_mark_eV": -4.0, "upper_mark_eV": -0.6}, "Al 3p": {"electrons_per_atom": 2.3, "centre_eV": -3.74, "lower_mark_eV": -7.8, "upper_mark_eV": -0.8}}, "states_at_the_fermi_level_per_eV_per_atom": 0.47, "mean_states_per_eV_per_atom_in_ranges_from_the_fermi_level": {"−1.5 to 0 eV": 0.69, "−0.3 to 0 eV": 0.53, "0 to 0.3 eV": 0.39, "0 to 1.5 eV": 0.4}, "shares_at_the_fermi_level_percent": {"Mn 3d": 61, "Al 3p": 27, "the rest": 12}, "states_at_the_fermi_level_per_eV_per_atom_of_its_element": {"Mn 3d": 0.77, "Al 3p": 0.2}}, "structure": {"cell": {"a": 4.931, "b": 6.551, "c": 8.937, "alpha": 87.98, "beta": 74.37, "gamma": 83.13}, "sites": [["Mn", "1a", 0, 0, 0], ["Mn", "2i", 0.1355, 0.1577, 0.4191], ["Mn", "2i", 0.1725, 0.4729, 0.5912], ["Mn", "2i", 0.2228, 0.3437, 0.8804], ["Al", "2i", -0.0061, 0.7028, 0.8262], ["Al", "2i", 0.0443, 0.1178, 0.7093], ["Al", "2i", 0.3128, 0.663, 0.0364], ["Al", "2i", 0.4036, 0.8133, 0.4693], ["Al", "2i", 0.407, 0.4504, 0.2969], ["Al", "2i", 0.483, 0.0187, 0.1627]], "relaxed_in": "r²SCAN", "starting_structure": "a guess, made by putting other elements into another crystal's structure, and relaxing or resizing it with learned potentials"}, "ground_state": {"method": "r²SCAN", "program": "our DFT code", "energy_above_hull_meV_per_atom": 57, "magnetic_order": "antiferromagnetic"}, "notes_on_the_results": {"notes": ["Within 1.5 eV of the Fermi level the density of states, per eV and atom and averaged over about 0.1 eV, is highest (0.85) at the lower end of that range. Within 1.5 eV of the Fermi level it is lowest (0.31) at +0.80 eV."]}, "run_times": {"this_property": ["Our DFT code, r²SCAN single point with density of states (38 atoms, 96 k-points, 560-point k-mesh for the density of states, spin-polarised): 5.2 min on 16 vCPUs (AMD EPYC)."]}}